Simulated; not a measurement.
{"property": "segregation of a dopant, solute or vacancy to a planar fault", "host": "IrAl", "host_structure": "B2", "fault": "antiphase boundary on (1 1 0), with a shift of 1/2[1 -1 1]", "guest": "V on a site of Ir", "series": ["Guests on sites of Ir at the antiphase boundary on (1 1 0), with a shift of 1/2[1 -1 1] in B2 IrAl"], "definition": "A segregation energy is that of the cell with the guest at a site, less that with it at the reference, 11.7 Å from the fault's middle. A negative one means that the fault binds the guest. As the clean fault relaxed, its two sides moved 0.7 Å sideways from the ideal structure's.", "method": "r²SCAN, with plane waves and PAW, in a fixed periodic cell of 132 sites, in which the faults lie 23 Å apart and the guest 8.5 Å from its images. The learned potential PET-MAD, which knows no charge, relaxed 15 starts, with the guest or its neighbours pushed off each site. r²SCAN relaxed every atom, from each ideal site, keeping each start's symmetry. The plane waves faded out smoothly about a cutoff of 570 eV, with Gaussian smearing of 0.2 eV, and energies are taken to zero width. It was relaxed on 3×3×1 k-points, and its energy is on 9×8×2. The DFT code's search for lower electronic states ran on each final structure, on the coarser mesh, and included magnetic ones. PBEsol and RPBE repeated the main sites as single points on r²SCAN's structures, at 360 and 360 eV. The structures were scaled by 0.999 for PBEsol and 1.013 for RPBE, which brings the pure host to that functional's own volume. There is no spin–orbit coupling, and no vibration or temperature. Neighbours are listed out to 3.16 Å, or to 1.22 times the nearest one's distance if that is more.", "known_errors": "These segregation energies haven't been checked against measurements. Wider or longer cells, or denser k-meshes, moved the energies of ten substitutional solutes in nonmagnetic elemental metals by 0.005 eV (5%) on average, and at most by 0.02. Larger cells weren't tried in compounds. A search with three times the starts and no symmetry changed one of 13 cases drawn at random, none of them an interstitial, by over 0.01 eV. That was Ni in TiN, by 0.06, which can leave its site in several directions. A metal's expansion is an estimate, corrected by the finer mesh's stress and a guessed stiffness, and can differ by 0.05 Å from its relaxed structure's.", "segregation_energy_on_the_site_nearest_the_fault's_middle_eV": {"r2SCAN": 0.185, "PBEsol": 0.051, "RPBE": 0.09}, "agreement": "The methods agree on the sign. They span 0.134, or 123% of their mean size.", "sites": [{"height_ang": 1.15, "segregation_energy_eV": {"r2SCAN": 0.185, "PBEsol": 0.051, "RPBE": 0.09}, "r2SCAN": {"without_the_guest": {"neighbours_ang": "2 Al at 2.535, 1 Al at 2.554, 2 Al at 2.563, 2 Al at 2.625, 1 Ir at 2.917, 4 Ir at 2.994, 1 Ir at 3.076", "bader_charge_e": -2.39}, "neighbours_ang": "1 Al at 2.614, 2 Al at 2.652, 2 Al at 2.689, 2 Al at 2.697, 2 Ir at 2.778, 2 Ir at 2.911, 1 Ir at 3.020, 1 Ir at 3.068", "move_off_the_site_ang": 0.18, "bader_charge_e": 0.61, "moment_muB": 2.24, "segregation_on_the_coarser_mesh_eV": 0.1}}, {"height_ang": 3.26, "segregation_energy_eV": {"r2SCAN": 0.425, "PBEsol": 0.383, "RPBE": 0.362}, "r2SCAN": {"without_the_guest": {"neighbours_ang": "2 Al at 2.547, 2 Al at 2.590, 2 Al at 2.597, 2 Al at 2.670, 1 Ir at 2.917, 1 Ir at 2.967, 3 Ir at 2.994, 1 Ir at 3.076", "bader_charge_e": -2.28}, "neighbours_ang": "2 Al at 2.602, 2 Al at 2.617, 2 Al at 2.629, 2 Al at 2.670, 1 Ir at 2.853, 2 Ir at 2.970, 2 Ir at 2.994, 1 Ir at 3.027", "move_off_the_site_ang": 0.05, "bader_charge_e": 0.53, "moment_muB": 2.24, "segregation_on_the_coarser_mesh_eV": 0.388}}, {"height_ang": 5.36, "segregation_energy_eV": {"r2SCAN": 0.226}, "r2SCAN": {"without_the_guest": {"neighbours_ang": "2 Al at 2.567, 4 Al at 2.593, 2 Al at 2.641, 1 Ir at 2.967, 1 Ir at 2.980, 4 Ir at 2.994", "bader_charge_e": -2.27}, "neighbours_ang": "2 Al at 2.603, 3 Al at 2.613, 1 Al at 2.616, 2 Al at 2.646, 1 Ir at 2.941, 3 Ir at 2.970, 1 Ir at 2.987, 1 Ir at 2.995", "move_off_the_site_ang": 0.02, "bader_charge_e": 0.5, "moment_muB": 2.23, "segregation_on_the_coarser_mesh_eV": 0.224}}, {"height_ang": 9.58, "segregation_energy_eV": {"r2SCAN": 0.025}, "r2SCAN": {"without_the_guest": {"neighbours_ang": "4 Al at 2.590, 2 Al at 2.593, 2 Al at 2.604, 2 Ir at 2.986, 4 Ir at 2.993", "bader_charge_e": -2.31}, "neighbours_ang": "6 Al at 2.610, 2 Al at 2.619, 4 Ir at 2.974, 2 Ir at 2.982", "move_off_the_site_ang": 0.0, "bader_charge_e": 0.48, "moment_muB": 2.23, "segregation_on_the_coarser_mesh_eV": 0.028}}, {"height_ang": 11.69, "role": "the reference", "stands_at_eV": 0.0, "r2SCAN": {"without_the_guest": {"neighbours_ang": "8 Al at 2.594, 2 Ir at 2.987, 4 Ir at 2.993", "bader_charge_e": -2.31}, "neighbours_ang": "8 Al at 2.611, 2 Ir at 2.973, 4 Ir at 2.979", "move_off_the_site_ang": 0.0, "bader_charge_e": 0.47, "moment_muB": 2.23}}], "relaxation_volume_at_the_reference_from_the_cell's_pressure_r2SCAN_ang3": 1.4, "clean_fault_r2SCAN": {"energy_mJ_per_m2": 576, "expansion_along_the_normal_ang": 0.19, "volume_for_each_site_ang3": 13.52}, "perfect_crystal_r2SCAN": {"space_group": "Pm-3m (221)", "unstrained_cell_to_which_the_indices_refer": {"a_ang": 2.994, "b_ang": 2.994, "c_ang": 2.994, "alpha": 90.0, "beta": 90.0, "gamma": 90.0}, "bulk_modulus_at_fixed_shape_and_sites_GPa": 250}, "structures_r2SCAN": {"about": "The atoms are those nearest the guest, in Å from it, with z along the fault's normal.", "cell_ang": [[0.0, 8.467, 0.0], [-8.981, 0.0, 0.0], [-1.497, 0.723, 23.471]], "at_a_height_of_1.15_ang": ["V 0.000 0.000 0.000", "Al -0.003 1.275 -2.282", "Al 1.559 -2.145 0.080", "Al -1.560 -2.144 0.081", "Al 1.505 -0.031 2.228", "Al -1.508 -0.030 2.227", "Al 1.536 2.215 0.069", "Al -1.538 2.214 0.068", "Ir -1.484 -0.905 -2.166", "Ir 1.481 -0.908 -2.168", "Ir 2.904 0.087 0.158", "Ir -2.906 0.088 0.157", "Ir -0.001 2.050 2.217", "Ir -0.001 -2.110 2.227", "Al -0.003 -2.999 -2.128", "Al 2.979 1.225 -2.137", "Al -2.986 1.227 -2.138", "Ir 0.000 -4.160 0.153", "Ir 1.496 3.319 -2.245", "Ir -1.506 3.320 -2.245", "Ir 2.999 2.086 2.269", "Ir -3.001 2.086 2.269", "Ir 3.002 -2.144 2.276", "Ir -3.004 -2.144 2.276", "Al -0.003 -0.813 -4.272", "Ir -0.001 -0.044 4.369", "Al 3.006 -3.012 -2.147", "Al -3.012 -3.011 -2.147"], "at_the_reference": ["V 0.000 0.000 0.000", "Al -1.507 2.131 0.000", "Al -1.507 -2.131 0.000", "Al 1.507 2.131 0.000", "Al 1.507 -2.131 0.000", "Al -1.507 -0.002 2.134", "Al -1.507 0.002 -2.135", "Al 1.507 -0.002 2.135", "Al 1.507 0.002 -2.134", "Ir 2.973 0.000 0.000", "Ir -2.973 0.000 0.000", "Ir 0.000 -2.107 -2.105", "Ir 0.000 2.107 2.105", "Ir 0.000 2.109 -2.105", "Ir 0.000 -2.109 2.105", "Ir 0.001 0.005 -4.232", "Ir -0.001 -0.005 4.232", "Ir 0.000 -4.234 0.000", "Ir 3.000 2.123 2.120", "Ir -3.000 -2.123 -2.120", "Ir -3.000 2.123 2.120", "Ir 3.000 -2.123 -2.120", "Ir -3.000 -2.126 2.120", "Ir 3.000 2.126 -2.120", "Ir -2.999 2.126 -2.120", "Ir 2.999 -2.126 2.120"]}, "run_times": ["r²SCAN relaxation of the perfect crystal, in the DFT code (2 atoms): 17 s on 8 vCPUs (AMD EPYC).", "a search of a boundary's structures on the learned potential PET-MAD (22 atoms): 32 s on 16 vCPUs (AMD EPYC).", "r²SCAN relaxation of a fault, with single points of it and of the perfect crystal, in the DFT code (22 atoms): 722 s on 16 vCPUs (AMD EPYC).", "a search of a guest's sites and forms on the learned potential PET-MAD (132 atoms): 50 s on 16 vCPUs (AMD EPYC).", "r²SCAN runs of the wide cell without a guest, in the DFT code, 2 runs (132 atoms): 289 to 1,190 s each on 16 vCPUs (AMD EPYC, Intel Xeon).", "r²SCAN relaxation and single point of a guest at one site, in the DFT code (132 atoms): 1,296 s on 32 vCPUs (AMD EPYC).", "r²SCAN relaxation and single point of a guest at one site, in the DFT code, 4 runs (132 atoms): 61 to 87 s each on one H100.", "PBEsol search for the perfect crystal's volume, in the DFT code (2 atoms): 5 s on 8 vCPUs (AMD EPYC).", "PBEsol single points on r²SCAN's structures, in the DFT code (132 atoms): 824 s on 16 vCPUs (Intel Xeon).", "PBEsol single points on r²SCAN's structures, in the DFT code, 2 runs (132 atoms): 30 to 33 s each on one H100.", "RPBE search for the perfect crystal's volume, in the DFT code (2 atoms): 6 s on 8 vCPUs (AMD EPYC).", "RPBE single points on r²SCAN's structures, in the DFT code (132 atoms): 974 s on 16 vCPUs (AMD EPYC 9755).", "RPBE single points on r²SCAN's structures, in the DFT code, 2 runs (132 atoms): 31 to 34 s each on one H100."]}